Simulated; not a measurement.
{"material": "amorphous Si₉₂Sc₈ oxynitride with 9% N", "family": "silicate, aluminate and oxynitride glasses", "design": {"Al": 0, "Mg": 0, "Sr": 0, "La": 0, "Y": 0, "Sc": 8, "Ta": 0, "Ti": 0, "nitrogen": 9}, "nominal_atomic_percent": {"Si": 31.99, "Sc": 2.78, "O": 59.35, "N": 5.87}, "method": "One small cell of this glass, which a learned potential quenched from the melt. r²SCAN in the DFT code relaxed the atoms without spin, in a cell whose volume the potential had set, and HSE06 was run on the result. A gap lies between a cell's highest filled and lowest empty levels at Γ, so tail and defect states count. The formation energy is from the elements' crystals and O₂ and N₂ molecules, with no correction. The quench is many orders of magnitude faster than any real melt's, and the glass has no hydrogen or pores, so a deposited film may be denser or lighter. This composition may crystallise, unmix or lose nitrogen when it is really melted.", "check_against_measurements": "None of these values has been checked against measurements.", "atoms_in_the_cell": {"N": 4, "O": 47, "Sc": 2, "Si": 25}, "shows_crystalline_order": false, "formation_energy_ev_per_atom": -2.785, "r2scan_gap_ev": 4.648, "hse06_gap_ev": 5.894, "relaxation": {"converged": true, "steps": 10, "energy_change_ev": -0.1, "largest_force_left_ev_per_angstrom": 0.023}, "structure_from_the_learned_potential": {"cubic_cell_side_angstrom": 10.392, "positions_angstrom": {"N": [[10.303, 3.756, 7.894], [2.592, 3.36, 7.397], [5.09, 7.008, 0.73], [6.441, 1.941, 0.653]], "O": [[4.698, 8.345, 2.943], [2.747, 0.633, 6.636], [6.56, 9.118, 4.625], [5.554, 9.607, 10.385], [7.583, 7.726, 6.704], [10.255, 1.019, 1.479], [4.122, 10.23, 4.535], [5.482, 3.728, 8.859], [2.979, 6.007, 7.081], [0.636, 0.224, 3.87], [3.329, 6.006, 2.765], [8.06, 6.999, 4.208], [1.036, 4.918, 2.134], [8.631, 3.723, 5.568], [0.934, 7.93, 3.952], [9.852, 2.576, 3.586], [8.183, 10.113, 0.401], [2.533, 4.545, 4.8], [7.708, 6.759, 1.5], [5.306, 10.214, 6.795], [7.239, 2.43, 3.462], [4.656, 4.133, 6.135], [9.512, 9.064, 2.403], [0.312, 9.23, 0.009], [4.377, 7.773, 8.67], [3.34, 8.47, 6.373], [4.353, 1.423, 8.499], [5.894, 5.982, 3.16], [5.84, 0.388, 2.665], [9.192, 9.136, 5.053], [6.565, 5.273, 7.075], [1.685, 4.28, 9.957], [1.691, 1.77, 8.945], [9.71, 5.085, 10.351], [7.112, 6.762, 9.249], [4.784, 2.932, 2.617], [6.316, 2.363, 6.878], [6.893, 0.666, 8.745], [3.001, 8.795, 0.249], [8.335, 4.731, 3.126], [0.193, 5.503, 5.54], [6.493, 4.711, 0.576], [8.876, 5.606, 7.757], [7.98, 3.433, 9.274], [1.247, 6.81, 0.368], [1.762, 7.966, 8.48], [1.917, 2.268, 2.718]], "Sc": [[3.081, 3.82, 2.902], [1.308, 6.027, 3.886]], "Si": [[6.058, 1.996, 2.389], [1.407, 3.377, 8.624], [3.111, 4.556, 6.315], [6.751, 0.347, 10.337], [0.842, 5.267, 0.582], [10.309, 9.157, 3.842], [9.726, 4.562, 6.45], [4.675, 6.81, 2.415], [3.108, 7.518, 7.661], [5.751, 1.065, 7.704], [9.195, 4.419, 8.996], [7.511, 6.109, 2.992], [0.516, 1.54, 2.904], [7.421, 6.472, 7.683], [6.608, 6.322, 0.364], [6.542, 3.372, 10.079], [2.905, 1.716, 7.827], [9.663, 9.955, 1.05], [4.526, 8.353, 10.215], [3.853, 9.965, 6.085], [1.559, 8.24, 10.089], [5.777, 3.864, 7.245], [5.346, 9.619, 3.662], [8.496, 3.343, 3.943], [7.827, 8.279, 5.159]]}}, "structure_relaxed_by_dft": {"cubic_cell_side_angstrom": 10.392, "positions_angstrom": {"N": [[10.295, 3.75, 7.919], [2.549, 3.398, 7.4], [5.11, 7.02, 0.718], [6.465, 1.943, 0.674]], "O": [[4.624, 8.342, 2.918], [2.763, 0.678, 6.612], [6.52, 9.05, 4.587], [5.563, 9.624, 10.391], [7.544, 7.724, 6.698], [10.279, 1.005, 1.489], [4.121, 10.257, 4.512], [5.488, 3.743, 8.888], [3.031, 6.042, 7.071], [0.617, 0.22, 3.892], [3.306, 5.98, 2.688], [8.064, 6.95, 4.225], [0.959, 4.947, 2.156], [8.634, 3.708, 5.566], [0.905, 7.917, 3.979], [9.858, 2.586, 3.576], [8.19, 10.118, 0.415], [2.589, 4.582, 4.798], [7.723, 6.747, 1.514], [5.317, 10.241, 6.771], [7.244, 2.368, 3.489], [4.648, 4.075, 6.174], [9.53, 9.058, 2.4], [0.325, 9.223, 0.009], [4.398, 7.836, 8.648], [3.342, 8.503, 6.349], [4.366, 1.472, 8.457], [5.872, 6.0, 3.145], [5.846, 0.357, 2.646], [9.147, 9.132, 5.042], [6.532, 5.284, 7.064], [1.633, 4.228, 10.01], [1.713, 1.761, 8.939], [9.69, 5.152, 10.333], [7.144, 6.709, 9.25], [4.807, 2.927, 2.642], [6.36, 2.377, 6.893], [6.901, 0.684, 8.755], [3.01, 8.787, 0.25], [8.276, 4.687, 3.113], [0.236, 5.454, 5.551], [6.494, 4.708, 0.627], [8.87, 5.593, 7.704], [7.968, 3.478, 9.281], [1.292, 6.799, 0.35], [1.787, 7.982, 8.472], [1.924, 2.26, 2.755]], "Sc": [[3.094, 3.782, 2.925], [1.334, 6.044, 3.879]], "Si": [[6.063, 1.97, 2.408], [1.394, 3.361, 8.642], [3.127, 4.578, 6.327], [6.767, 0.353, 10.344], [0.817, 5.282, 0.594], [10.292, 9.155, 3.853], [9.735, 4.537, 6.446], [4.649, 6.806, 2.398], [3.13, 7.557, 7.645], [5.768, 1.082, 7.696], [9.188, 4.454, 8.987], [7.489, 6.085, 2.997], [0.52, 1.532, 2.918], [7.417, 6.459, 7.671], [6.625, 6.317, 0.376], [6.544, 3.385, 10.101], [2.907, 1.752, 7.808], [9.679, 9.95, 1.054], [4.534, 8.368, 10.209], [3.858, 10.003, 6.067], [1.57, 8.241, 10.078], [5.788, 3.857, 7.276], [5.314, 9.598, 3.642], [8.484, 3.311, 3.944], [7.803, 8.251, 5.145]]}}, "run_times": ["a learned potential's quench at 7 K/ps in LAMMPS, 4 melts to a run, 4 runs (397 to 402 atoms): 3,332 to 3,754 s each on 4 vCPUs (AMD EPYC, Intel Xeon).", "a learned potential's quench of 6 small cells in LAMMPS (78 atoms): 188 s on 4 vCPUs (AMD EPYC).", "r²SCAN relaxation, 6 runs (78 to 83 atoms): 40 to 66 s each on 16 vCPUs (Intel Xeon).", "r²SCAN single point, 6 runs (78 to 83 atoms): 6 to 20 s each on 16 vCPUs (Intel Xeon).", "HSE06 single point, 6 runs (78 to 83 atoms): 14 to 37 s each on 16 vCPUs (Intel Xeon)."]}